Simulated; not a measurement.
{"material": "perovskite BaTiO₃ with 3 Sn for Ti in 8 formula units, with its cations in a quasi-random order, stress-free", "wanted": "its energy against competing phases", "series": ["perovskite BaTiO₃ with 3 M for Ti in 8 formula units, with its cations in a quasi-random order, stress-free: M changes", "perovskite ATiO₃ with 3 Sn for Ti in 8 formula units, with its cations in a quasi-random order, stress-free: A changes", "perovskite BaTiO₃ with n times 1 Sn for Ti, with its cations in a quasi-random order, stress-free: the share changes"], "method": "Plane-wave PAW DFT in VASP 6.6.1 (a patched build, r10), at 0 K and without spin, in a neutral periodic cell, Ba₈Ti₅Sn₃O₂₄. It has a cutoff of 600 eV, mostly the GW potentials, a correction for Pulay stress, and 8 k-points, moved a quarter of a step off Γ. Its cations' order is the one in that cell whose pair correlations are nearest to a random alloy's. The learned potential PET-MAD searched for distortions from 34 shaken starts, and PBEsol relaxed its lowest 3 minima and went on from the lowest. As the cell repeats, its added Sn atoms form endless sheets of sites under 4 Å apart. Each functional relaxed the atoms and the lattice itself, and went on downhill wherever a vibration at Γ was unstable, alone or with a strain, whose stiffness was taken from the learned potential. So only distortions with this cell's period were tried. Each other phase has its own search and relaxations, in a cell and on a k-mesh of its own. HSE06's energies are for the r²SCAN+rVV10 structures, as PBEsol's on a fine k-mesh plus the hybrid's change from it on a coarse one.", "definitions": "A formula unit is that of the undoped host, BaTiO₃, with its share of any added or missing atoms. Energies have no zero-point or thermal part, and no surfaces. A cell's framework is the bonds of the cations on Ti's sites, up to 1.3 times each one's mean length. The cell counts as its phase while it keeps most of the ideal framework's bonds, gains few others, and keeps roughly its shape, so it may be tilted, distorted, or rebuilt around a dopant. Coordinations are Hoppe's effective ones. Other compounds of these elements, which weren't tried, may lie lower.", "known_errors": ["These energies have no check against measurements for such oxides.", "In four cases, finer k-meshes moved these energies by up to 1.5 meV per formula unit (6% of that difference), and HSE06's by up to 4 meV (1% of that one).", "A doped cell is one arrangement, and not an average over them. So the arrangement, and the cell's shape, can decide the sign of a change, and of a trend with the share.", "The learned potential slightly favours polar forms. Of the first 135 cells that were searched again from another seed, two ended lower, by 1 and 4 meV per formula unit. "], "a_formula_unit_could_split_into": {"perovskite BaTiO₃": 0.625, "perovskite BaSnO₃": 0.375}, "its energy over the compounds into which it could split, in meV per formula unit": {"r²SCAN+rVV10": -2.6, "PBEsol": -2.0, "LDA": 0.3, "HSE06": -1.4, "methods_agree_on_the_sign": "too close to tell"}, "each_phase_in_r²SCAN+rVV10": {"perovskite": {"space_group": "Cm", "a_b_c_A": [4.062, 4.062, 4.031], "volume_per_formula_unit_A3": 66.5, "mean_bond_A_and_coordination": {"Ba": [2.863, 11.9], "Sn": [2.058, 6.0], "Ti": [1.946, 5.1]}, "framework's_bonds": {"ideal": 48, "lost": 0, "new": 0}, "largest_shift_from_an_ideal_site_A": 0.19, "HSE06_gap_eV": 4.21}, "perovskite BaTiO₃": {"space_group": "R3m", "a_b_c_A": [4.005, 4.005, 4.007], "volume_per_formula_unit_A3": 64.27, "mean_bond_A_and_coordination": {"Ba": [2.829, 11.9], "Ti": [1.952, 5.1]}, "framework's_bonds": {"ideal": 24, "lost": 0, "new": 0}, "largest_shift_from_an_ideal_site_A": 0.19, "HSE06_gap_eV": 3.87}, "perovskite BaSnO₃": {"space_group": "Pm-3m", "a_b_c_A": [4.121, 4.121, 4.121], "volume_per_formula_unit_A3": 69.98, "mean_bond_A_and_coordination": {"Ba": [2.914, 12.0], "Sn": [2.06, 6.0]}, "framework's_bonds": {"ideal": 24, "lost": 0, "new": 0}, "largest_shift_from_an_ideal_site_A": 0.0, "HSE06_gap_eV": 2.63}}, "run_times": ["a search with the learned potential PET-MAD, 3 runs (20 to 40 atoms): 73 to 150 s each on 16 vCPUs (AMD EPYC).", "PBEsol relaxation in VASP, 4 runs (40 atoms): 301 to 634 s each on 32 vCPUs (AMD EPYC).", "PBEsol forces on displaced atoms in VASP, 8 runs (40 atoms): 1,317 to 2,627 s each on 32 vCPUs (AMD EPYC, Intel Xeon).", "r²SCAN+rVV10 relaxation in VASP (40 atoms): 2,869 s on 32 vCPUs (Intel Xeon).", "PBEsol permittivity and Born charges by perturbation theory in VASP, 2 runs (40 atoms): 3,428 to 5,421 s each on 32 vCPUs (AMD EPYC, Intel Xeon).", "r²SCAN+rVV10 forces on displaced atoms in VASP, 6 runs (40 atoms): 1,022 to 1,901 s each on 32 vCPUs (AMD EPYC, Intel Xeon).", "r²SCAN+rVV10 relaxation under constant forces in VASP, 2 runs (40 atoms): 1,597 to 1,900 s each on 32 vCPUs (AMD EPYC).", "r²SCAN+rVV10 levels on a fine mesh in VASP (40 atoms): 1,074 s on 32 vCPUs (AMD EPYC).", "PBEsol relaxation under constant forces in VASP, 2 runs (40 atoms): 571 to 574 s each on 32 vCPUs (AMD EPYC).", "PBEsol levels on a fine mesh in VASP, 2 runs (40 atoms): 707 to 1,054 s each on 32 vCPUs (AMD EPYC).", "LDA relaxation in VASP (40 atoms): 458 s on 32 vCPUs (AMD EPYC).", "LDA forces on displaced atoms in VASP, 4 runs (40 atoms): 225 to 1,034 s each on 32 vCPUs (AMD EPYC, Intel Xeon).", "LDA permittivity and Born charges by perturbation theory in VASP (40 atoms): 2,780 s on 32 vCPUs (Intel Xeon).", "LDA relaxation under constant forces in VASP, 2 runs (40 atoms): 521 to 634 s each on 32 vCPUs (AMD EPYC).", "LDA levels on a fine mesh in VASP (40 atoms): 680 s on 32 vCPUs (AMD EPYC).", "HSE06 single point in VASP, 3 runs (20 to 40 atoms): 410 to 1,431 s each on 32 vCPUs (AMD EPYC).", "dielectric-dependent hybrid single point in VASP (40 atoms): 873 s on 32 vCPUs (Intel Xeon).", "PBEsol relaxation in VASP, 7 runs (20 atoms): 140 to 409 s each on 16 vCPUs (AMD EPYC, Intel Xeon).", "PBEsol forces on displaced atoms in VASP, 4 runs (20 atoms): 578 to 845 s each on 16 vCPUs (AMD EPYC).", "r²SCAN+rVV10 relaxation in VASP, 2 runs (20 atoms): 628 to 1,662 s each on 16 vCPUs (AMD EPYC).", "PBEsol permittivity and Born charges by perturbation theory in VASP, 2 runs (20 atoms): 1,086 to 1,120 s each on 16 vCPUs (AMD EPYC, Intel Xeon).", "r²SCAN+rVV10 forces on displaced atoms in VASP, 4 runs (20 atoms): 716 to 1,218 s each on 16 vCPUs (AMD EPYC).", "LDA relaxation in VASP, 2 runs (20 atoms): 174 to 349 s each on 16 vCPUs (AMD EPYC, Intel Xeon).", "LDA forces on displaced atoms in VASP, 2 runs (20 atoms): 438 to 547 s each on 16 vCPUs (AMD EPYC).", "PBEsol levels on a fine mesh in VASP, 2 runs (20 atoms): 127 to 291 s each on 16 vCPUs (AMD EPYC, Intel Xeon)."]}